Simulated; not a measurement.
{"material": "Pm-3m TlBr(110) on P-3m1 La₂O₃(0001)", "family": "junctions of semiconductors and insulators", "design": {"substrate": "La2O3", "film": "TlBr", "fit": 1}, "method": "One abrupt interface between two stoichiometric slabs in vacuum, at 0 K, with the film strained to the substrate. Indices are on the axes of each space group's standard setting. Each crystal was relaxed beforehand in r²SCAN+rVV10 in VASP. The learned potential PET-MAD ranked its faces and endings, and with D3 chose the arrangement, and but for magnetic metals and some other magnets set the film's thinning and inner displacements and each slab's far face, which DFT holds as they are. r²SCAN+rVV10 in our DFT code (PAW, 480 eV, dipole correction) relaxed up to 6 Å on each side of the interface, and the same atoms of each slab alone, for up to three pairs of endings. The values are those of the pair with the highest work of separation less the cost of its two cuts, which is the potential's less what the bare slabs gain in DFT. Band edges are those of the unstrained bulk crystals in HSE06, plus any spin–orbit shift, lined up by the atoms' potentials in each slab's middle, and followed to the interface along any field there. The spin–orbit shifts of TlBr are HSE06's own, on that build. They're how far the whole zone's edges move, against the mean potential, when the coupling is turned on. The spin–orbit shifts of La₂O₃ are from r²SCAN in VASP.", "check_against_measurements": {"summary": "The valence offsets were compared with published measurements on 103 pairs, whatever face was measured, and the conduction offsets on 40, many of them derived from measured gaps. They were 0.91 and 0.93 eV off (root mean square). Half of the valence offsets were within 0.38 eV, but 19 missed by over 1 eV, and the worst by 3.9 eV. Sorted afterwards, those with a face that is said to be made neutral by a partly filled plane, or with a warning of a field, did no better than predicting no change, and those with a gap of over 6 eV were about 1.2 eV off. The work and the dipole are unchecked. About a fifth of the library was added after this comparison: most of its magnets, ordered alloys and semimetals, every crystal of over 24 atoms, and those with Pr, Nd or a noble gas.", "properties": {"valence offset": {"bar": "missed, with a mean error in a change of 0.92 eV, against a bar of 0.35 and 1.76 for predicting no change", "least_change_taken_as_resolved": "0.95 eV"}, "conduction offset": {"bar": "missed, with a mean error in a change of 0.70 eV, against a bar of 0.35 and 1.42 for predicting no change", "least_change_taken_as_resolved": "0.95 eV"}}}, "warnings": ["Nothing tests how far the two crystals would react in time, or whether this interface could be grown. Other faces, endings or oxygen contents can give very different values."], "caution": "Some of these results are doubtful; see the notes after them.", "substrate": {"formula": "La2O3", "space_group": "P-3m1", "lattice_lengths_A": [3.924, 3.924, 6.077], "face": "(0001)", "cells_in_the_ending": 1, "outer_planes_before_relaxing": "O, La at 0.7 Å, O at 2.1 Å", "on_the_relaxed_bare_face": "each element's outermost atom lies at a depth of 0.0 Å for O and 0.6 Å for La", "hse06_gap_eV": 5.27, "r2scan_rvv10_gap_without_spin_orbit_coupling_eV": 4.18, "spin_orbit_coupling_included": true, "bare_ionisation_energy_eV": 6.37, "bare_electron_affinity_eV": 1.09}, "film": {"formula": "TlBr", "space_group": "Pm-3m", "lattice_lengths_A": [3.952, 3.952, 3.952], "face": "(110)", "cells_in_the_ending": 1, "outer_planes_before_relaxing": "TlBr, TlBr at 2.8 Å", "on_the_relaxed_bare_face": "each element's outermost atom lies at a depth of 0.0 Å for Br and 0.1 Å for Tl", "note": "The lattice lengths are the unstrained crystal's, and the bare levels the strained film's.", "hse06_gap_eV": 1.81, "r2scan_rvv10_gap_without_spin_orbit_coupling_eV": 2.19, "spin_orbit_coupling_included": true, "bare_ionisation_energy_eV": 5.9, "bare_electron_affinity_eV": 4.09}, "fit": "6 cells of TlBr(110) on 10 of La₂O₃(0001), with [1-11] along [1-100], in 133.4 Å² and 234 atoms; the film is strained by +1.3% and −0.7% in the plane and −0.1% along its normal", "values": {"valence_offset_eV": 0.74, "conduction_offset_eV": -2.73, "work_of_separation_J_per_m2": 0.52, "shortest_distance_across_A": 2.51, "interface_dipole_eV": 0.28, "alignment": "straddling (type I), with the lower conduction edge in TlBr and the higher valence edge in TlBr"}, "standard_errors": {}, "definitions": {"valence_offset_eV": "The film's valence edge less the substrate's.", "conduction_offset_eV": "The film's conduction edge less the substrate's.", "work_of_separation_J_per_m2": "The energy to part the interface into two relaxed slabs, with the film still strained.", "shortest_distance_across_A": "The shortest distance between an atom of the substrate and one of the film.", "interface_dipole_eV": "How far joining raises the film's levels against the substrate's, from where a common vacuum level puts them."}, "search": ["the learned potential PET-MAD, with D3's dispersion, relaxed 32 placings, and has a work of separation of 0.62 J/m² for this one", "La₂O₃ ends, before relaxing and in one cell of its face, in O, La at 0.7 Å, O at 2.1 Å", "TlBr ends, before relaxing and in one cell of its face, in TlBr, TlBr at 2.8 Å"], "other_endings": [], "bonding": "shortest distance across 2.51 Å (Tl–O, the film's atom first); contacts within 1.17 times their covalent radii and 0.7 Å of both atoms' shortest: Br–La 6.7 per nm² at 3.23–3.51 Å, Tl–La 0.7 per nm² at 3.58 Å", "structure": {"cell_A": [[0.0, 6.797, 0.0], [-19.621, 0.0, 0.0], [0.0, 0.0, 50.4]], "symbols": "O La O La O O La O La O O La O La O O La O La O O La O La O O La O La O O La O La O O La O La O O La O La O O La O La O O La O La O O La O La O O La O La O O La O La O O La O La O O La O La O O La O La O O La O La O O La O La O O La O La O O La O La O O La O La O O La O La O O La O La O O La O La O O La O La O O La O La O O La O La O O La O La O O La O La O Tl Br Tl Br Tl Br Tl Br Tl Br Tl Br Tl Br Tl Br Tl Br Tl Br Tl Br Tl Br Tl Br Tl Br Tl Br Tl Br Tl Br Tl Br Tl Br Tl Br Tl Br Tl Br Tl Br Tl Br Tl Br Tl Br Tl Br Tl Br Tl Br Tl Br Tl Br Tl Br Tl Br Tl Br Tl Br Tl Br Tl Br Tl Br Tl Br Tl Br Tl Br Tl Br", "substrate_atoms": 150, "positions_from_the_learned_potential_A": [[-15.7, 2.26, 7.15], [-13.74, 1.13, 7.78], [-15.69, 0.01, 9.31], [-15.7, 2.26, 10.8], [-13.73, 1.13, 11.48], [-15.7, 2.27, 13.24], [-13.73, 1.13, 13.9], [-15.7, 6.8, 15.39], [-15.7, 2.27, 16.88], [-13.73, 1.13, 17.54], [-15.73, 2.23, 19.3], [-13.7, 1.14, 20.0], [-15.22, 6.6, 21.65], [-15.65, 2.34, 22.95], [-13.68, 1.37, 23.93], [-17.66, 5.66, 7.15], [-15.7, 4.53, 7.78], [-17.66, 3.4, 9.31], [-17.66, 5.66, 10.8], [-15.69, 4.53, 11.48], [-17.66, 5.66, 13.24], [-15.7, 4.53, 13.9], [-17.66, 3.4, 15.39], [-17.66, 5.66, 16.88], [-15.7, 4.53, 17.54], [-17.65, 5.73, 19.34], [-15.65, 4.52, 19.97], [-17.53, 3.75, 21.43], [-17.6, 5.58, 22.88], [-15.72, 4.51, 23.83], [-11.77, 2.26, 7.15], [-9.81, 1.13, 7.78], [-11.77, 0.01, 9.31], [-11.78, 2.26, 10.8], [-9.81, 1.13, 11.48], [-11.77, 2.27, 13.24], [-9.81, 1.13, 13.9], [-11.77, 0.0, 15.39], [-11.77, 2.27, 16.88], [-9.81, 1.13, 17.54], [-11.75, 2.35, 19.31], [-9.81, 1.13, 19.99], [-11.72, 0.5, 21.51], [-11.75, 2.3, 22.97], [-9.87, 1.04, 23.9], [-13.74, 5.66, 7.15], [-11.78, 4.53, 7.78], [-13.73, 3.4, 9.31], [-13.74, 5.66, 10.8], [-11.77, 4.53, 11.48], [-13.73, 5.66, 13.24], [-11.77, 4.53, 13.9], [-13.73, 3.4, 15.39], [-13.73, 5.66, 16.88], [-11.77, 4.53, 17.54], [-13.68, 5.64, 19.29], [-11.81, 4.55, 20.03], [-14.05, 3.13, 21.45], [-13.81, 5.82, 23.28], [-11.87, 4.65, 22.56], [-7.85, 2.26, 7.15], [-5.89, 1.13, 7.78], [-7.85, 0.01, 9.31], [-7.85, 2.26, 10.8], [-5.88, 1.13, 11.48], [-7.85, 2.27, 13.24], [-5.89, 1.13, 13.9], [-7.85, 6.8, 15.39], [-7.85, 2.27, 16.88], [-5.89, 1.13, 17.54], [-7.81, 2.25, 19.32], [-5.94, 1.16, 20.08], [-8.18, 6.61, 21.49], [-7.92, 2.31, 23.21], [-5.92, 1.17, 22.68], [-9.81, 5.66, 7.15], [-7.85, 4.53, 7.78], [-9.81, 3.4, 9.31], [-9.81, 5.66, 10.8], [-7.85, 4.53, 11.48], [-9.81, 5.66, 13.24], [-7.85, 4.53, 13.9], [-9.81, 3.4, 15.39], [-9.81, 5.66, 16.88], [-7.85, 4.53, 17.54], [-9.88, 5.63, 19.34], [-7.84, 4.55, 20.0], [-9.45, 3.23, 21.68], [-9.75, 5.69, 22.96], [-7.76, 4.62, 23.9], [-3.93, 2.26, 7.15], [-1.96, 1.13, 7.78], [-3.92, 0.01, 9.31], [-3.93, 2.26, 10.8], [-1.96, 1.13, 11.48], [-3.92, 2.27, 13.24], [-1.96, 1.13, 13.9], [-3.92, 6.8, 15.39], [-3.92, 2.27, 16.88], [-1.96, 1.13, 17.54], [-3.95, 2.22, 19.46], [-1.94, 1.0, 20.02], [-3.6, 6.51, 21.68], [-3.75, 2.07, 23.01], [-1.77, 1.04, 23.92], [-5.89, 5.66, 7.15], [-3.93, 4.53, 7.78], [-5.88, 3.4, 9.31], [-5.89, 5.66, 10.8], [-3.92, 4.53, 11.48], [-5.89, 5.66, 13.24], [-3.92, 4.53, 13.9], [-5.89, 3.4, 15.39], [-5.89, 5.66, 16.88], [-3.92, 4.53, 17.54], [-5.86, 5.75, 19.32], [-3.96, 4.53, 19.99], [-5.92, 3.83, 21.44], [-5.77, 5.57, 23.0], [-3.96, 4.21, 23.82], [-0.0, 2.26, 7.15], [-17.66, 1.13, 7.78], [-19.62, 0.01, 9.31], [-0.0, 2.26, 10.8], [-17.66, 1.13, 11.48], [-0.0, 2.27, 13.24], [-17.66, 1.13, 13.9], [0.0, 0.0, 15.39], [-0.0, 2.27, 16.88], [-17.66, 1.13, 17.54], [-0.0, 2.24, 19.4], [-17.66, 1.17, 20.0], [-0.36, 6.52, 21.48], [-19.62, 2.26, 23.02], [-17.65, 1.11, 22.46], [-1.96, 5.66, 7.15], [-0.0, 4.53, 7.78], [-1.96, 3.4, 9.31], [-1.96, 5.66, 10.8], [-19.62, 4.53, 11.48], [-1.96, 5.66, 13.24], [-0.0, 4.53, 13.9], [-1.96, 3.4, 15.39], [-1.96, 5.66, 16.88], [-0.0, 4.53, 17.54], [-1.98, 5.58, 19.25], [-19.6, 4.57, 19.99], [-1.92, 3.16, 21.71], [-1.89, 5.55, 23.18], [-19.45, 4.47, 23.62], [-14.34, 3.02, 43.25], [-17.61, 1.9, 43.24], [-15.97, 0.76, 40.49], [-15.97, 4.16, 40.5], [-17.61, 5.29, 37.63], [-17.61, 1.89, 37.63], [-15.97, 0.76, 34.84], [-19.24, 6.42, 34.84], [-17.61, 5.29, 32.05], [-17.61, 1.89, 32.05], [-15.96, 0.67, 29.31], [-19.16, 6.4, 29.2], [-17.39, 4.91, 26.45], [-17.59, 1.65, 25.69], [-17.61, 5.29, 43.25], [-1.26, 4.16, 43.24], [-19.24, 3.02, 40.49], [-19.24, 6.43, 40.5], [-1.25, 0.76, 37.63], [-1.25, 4.16, 37.63], [-19.24, 3.02, 34.84], [-2.89, 1.89, 34.84], [-1.25, 0.76, 32.05], [-1.25, 4.16, 32.05], [-19.3, 2.99, 29.3], [-2.94, 1.95, 29.25], [-1.36, 0.91, 26.49], [-1.38, 4.34, 26.43], [-4.53, 3.02, 43.25], [-7.8, 1.9, 43.24], [-6.16, 0.76, 40.49], [-6.16, 4.16, 40.5], [-7.8, 5.29, 37.63], [-7.8, 1.89, 37.63], [-6.16, 0.76, 34.84], [-9.43, 6.42, 34.84], [-7.8, 5.29, 32.05], [-7.8, 1.89, 32.05], [-6.11, 0.83, 29.16], [-9.46, 6.44, 29.23], [-7.85, 5.15, 26.37], [-7.71, 2.0, 26.41], [-1.26, 0.76, 43.25], [-4.53, 6.43, 43.24], [-2.89, 5.29, 40.49], [-2.89, 1.9, 40.5], [-4.53, 3.02, 37.63], [-4.53, 6.42, 37.63], [-2.89, 5.29, 34.84], [-6.16, 4.16, 34.84], [-4.53, 3.02, 32.05], [-4.53, 6.42, 32.05], [-2.84, 5.3, 29.36], [-6.17, 4.23, 29.3], [-4.42, 3.77, 26.3], [-4.55, 0.24, 25.72], [-7.8, 5.29, 43.25], [-11.07, 4.16, 43.24], [-9.43, 3.02, 40.49], [-9.43, 6.43, 40.5], [-11.07, 0.76, 37.63], [-11.07, 4.16, 37.63], [-9.43, 3.02, 34.84], [-12.7, 1.89, 34.84], [-11.07, 0.76, 32.05], [-11.07, 4.16, 32.05], [-9.4, 3.04, 29.38], [-12.68, 1.9, 29.2], [-10.67, 0.91, 26.32], [-11.01, 4.2, 25.71], [-11.07, 0.76, 43.25], [-14.34, 6.43, 43.24], [-12.7, 5.29, 40.49], [-12.7, 1.9, 40.5], [-14.34, 3.02, 37.63], [-14.34, 6.42, 37.63], [-12.7, 5.29, 34.84], [-15.97, 4.16, 34.84], [-14.34, 3.02, 32.05], [-14.34, 6.42, 32.05], [-12.66, 5.3, 29.19], [-16.05, 4.0, 29.16], [-14.16, 2.44, 26.3], [-14.32, 6.09, 26.53]], "relaxed_positions_A": [[-15.7, 2.26, 7.15], [-13.74, 1.13, 7.78], [-15.69, 0.01, 9.31], [-15.7, 2.26, 10.8], [-13.73, 1.13, 11.48], [-15.7, 2.27, 13.24], [-13.73, 1.13, 13.9], [-15.7, 6.8, 15.39], [-15.7, 2.27, 16.88], [-13.73, 1.13, 17.54], [-15.73, 2.23, 19.31], [-13.7, 1.13, 19.99], [-15.26, 6.62, 21.65], [-15.66, 2.33, 22.94], [-13.68, 1.35, 23.92], [-17.66, 5.66, 7.15], [-15.7, 4.53, 7.78], [-17.66, 3.4, 9.31], [-17.66, 5.66, 10.8], [-15.69, 4.53, 11.48], [-17.66, 5.66, 13.24], [-15.7, 4.53, 13.9], [-17.66, 3.4, 15.39], [-17.66, 5.66, 16.88], [-15.7, 4.53, 17.54], [-17.65, 5.73, 19.38], [-15.65, 4.51, 19.97], [-17.53, 3.67, 21.42], [-17.61, 5.59, 22.84], [-15.75, 4.51, 23.83], [-11.77, 2.26, 7.15], [-9.81, 1.13, 7.78], [-11.77, 0.01, 9.31], [-11.78, 2.26, 10.8], [-9.81, 1.13, 11.48], [-11.77, 2.27, 13.24], [-9.81, 1.13, 13.9], [-11.77, 0.0, 15.39], [-11.77, 2.27, 16.88], [-9.81, 1.13, 17.54], [-11.75, 2.35, 19.34], [-9.81, 1.13, 19.99], [-11.72, 0.43, 21.51], [-11.75, 2.29, 22.94], [-9.87, 1.04, 23.88], [-13.74, 5.66, 7.15], [-11.78, 4.53, 7.78], [-13.73, 3.4, 9.31], [-13.74, 5.66, 10.8], [-11.77, 4.53, 11.48], [-13.73, 5.66, 13.24], [-11.77, 4.53, 13.9], [-13.73, 3.4, 15.39], [-13.73, 5.66, 16.88], [-11.77, 4.53, 17.54], [-13.69, 5.65, 19.3], [-11.81, 4.55, 20.04], [-14.01, 3.16, 21.46], [-13.81, 5.8, 23.26], [-11.87, 4.64, 22.66], [-7.85, 2.26, 7.15], [-5.89, 1.13, 7.78], [-7.85, 0.01, 9.31], [-7.85, 2.26, 10.8], [-5.88, 1.13, 11.48], [-7.85, 2.27, 13.24], [-5.89, 1.13, 13.9], [-7.85, 6.8, 15.39], [-7.85, 2.27, 16.88], [-5.89, 1.13, 17.54], [-7.81, 2.26, 19.33], [-5.94, 1.16, 20.08], [-8.13, 6.65, 21.5], [-7.91, 2.3, 23.17], [-5.91, 1.16, 22.79], [-9.81, 5.66, 7.15], [-7.85, 4.53, 7.78], [-9.81, 3.4, 9.31], [-9.81, 5.66, 10.8], [-7.85, 4.53, 11.48], [-9.81, 5.66, 13.24], [-7.85, 4.53, 13.9], [-9.81, 3.4, 15.39], [-9.81, 5.66, 16.88], [-7.85, 4.53, 17.54], [-9.87, 5.63, 19.36], [-7.84, 4.54, 20.0], [-9.5, 3.25, 21.67], [-9.77, 5.68, 22.94], [-7.77, 4.61, 23.88], [-3.93, 2.26, 7.15], [-1.96, 1.13, 7.78], [-3.92, 0.01, 9.31], [-3.93, 2.26, 10.8], [-1.96, 1.13, 11.48], [-3.92, 2.27, 13.24], [-1.96, 1.13, 13.9], [-3.92, 6.8, 15.39], [-3.92, 2.27, 16.88], [-1.96, 1.13, 17.54], [-3.95, 2.22, 19.47], [-1.94, 1.01, 20.01], [-3.64, 6.53, 21.66], [-3.77, 2.09, 23.0], [-1.79, 1.05, 23.9], [-5.89, 5.66, 7.15], [-3.93, 4.53, 7.78], [-5.88, 3.4, 9.31], [-5.89, 5.66, 10.8], [-3.92, 4.53, 11.48], [-5.89, 5.66, 13.24], [-3.92, 4.53, 13.9], [-5.89, 3.4, 15.39], [-5.89, 5.66, 16.88], [-3.92, 4.53, 17.54], [-5.87, 5.74, 19.35], [-3.95, 4.52, 20.0], [-5.93, 3.75, 21.46], [-5.79, 5.57, 22.99], [-3.96, 4.24, 23.82], [-0.0, 2.26, 7.15], [-17.66, 1.13, 7.78], [-19.62, 0.01, 9.31], [-0.0, 2.26, 10.8], [-17.66, 1.13, 11.48], [0.0, 2.27, 13.24], [-17.66, 1.13, 13.9], [0.0, 0.0, 15.39], [0.0, 2.27, 16.88], [-17.66, 1.13, 17.54], [-0.0, 2.25, 19.41], [-17.66, 1.18, 20.01], [-0.33, 6.57, 21.48], [-19.61, 2.26, 23.0], [-17.65, 1.11, 22.55], [-1.96, 5.66, 7.15], [-0.0, 4.53, 7.78], [-1.96, 3.4, 9.31], [-1.96, 5.66, 10.8], [-19.62, 4.53, 11.48], [-1.96, 5.66, 13.24], [0.0, 4.53, 13.9], [-1.96, 3.4, 15.39], [-1.96, 5.66, 16.88], [0.0, 4.53, 17.54], [-1.98, 5.59, 19.26], [-19.61, 4.56, 19.99], [-1.93, 3.22, 21.69], [-1.91, 5.54, 23.16], [-19.46, 4.48, 23.58], [-14.33, 3.01, 43.14], [-17.6, 1.89, 43.13], [-15.96, 0.75, 40.38], [-15.96, 4.15, 40.39], [-17.59, 5.28, 37.52], [-17.59, 1.88, 37.52], [-15.96, 0.75, 34.73], [-19.23, 6.41, 34.73], [-17.59, 5.28, 31.93], [-17.59, 1.88, 31.93], [-15.97, 0.65, 29.19], [-19.15, 6.38, 29.19], [-17.26, 4.85, 26.32], [-17.57, 1.63, 25.76], [-17.6, 5.28, 43.14], [-1.25, 4.15, 43.13], [-19.23, 3.01, 40.38], [-19.23, 6.42, 40.39], [-1.24, 0.75, 37.52], [-1.24, 4.15, 37.52], [-19.23, 3.01, 34.73], [-2.88, 1.88, 34.73], [-1.24, 0.75, 31.93], [-1.24, 4.15, 31.93], [-19.28, 2.99, 29.16], [-2.92, 1.95, 29.22], [-1.36, 0.92, 26.43], [-1.36, 4.34, 26.4], [-4.52, 3.01, 43.14], [-7.79, 1.89, 43.13], [-6.15, 0.75, 40.38], [-6.15, 4.15, 40.39], [-7.78, 5.28, 37.52], [-7.78, 1.88, 37.52], [-6.15, 0.75, 34.73], [-9.42, 6.41, 34.73], [-7.78, 5.28, 31.93], [-7.78, 1.88, 31.93], [-6.08, 0.81, 29.03], [-9.42, 6.43, 29.2], [-7.84, 5.11, 26.34], [-7.68, 1.97, 26.38], [-1.25, 0.75, 43.14], [-4.52, 6.42, 43.13], [-2.88, 5.28, 40.38], [-2.88, 1.89, 40.39], [-4.51, 3.01, 37.52], [-4.51, 6.41, 37.52], [-2.88, 5.28, 34.73], [-6.15, 4.15, 34.73], [-4.51, 3.01, 31.93], [-4.51, 6.41, 31.93], [-2.82, 5.33, 29.27], [-6.16, 4.19, 29.27], [-4.38, 3.81, 26.27], [-4.52, 0.21, 25.8], [-7.79, 5.28, 43.14], [-11.06, 4.15, 43.13], [-9.42, 3.01, 40.38], [-9.42, 6.42, 40.39], [-11.05, 0.75, 37.52], [-11.05, 4.15, 37.52], [-9.42, 3.01, 34.73], [-12.69, 1.88, 34.73], [-11.05, 0.75, 31.93], [-11.05, 4.15, 31.93], [-9.38, 3.02, 29.26], [-12.66, 1.88, 29.18], [-10.64, 0.92, 26.28], [-10.96, 4.19, 25.78], [-11.06, 0.75, 43.14], [-14.33, 6.42, 43.13], [-12.69, 5.28, 40.38], [-12.69, 1.89, 40.39], [-14.32, 3.01, 37.52], [-14.32, 6.41, 37.52], [-12.69, 5.28, 34.73], [-15.96, 4.15, 34.73], [-14.32, 3.01, 31.93], [-14.32, 6.41, 31.93], [-12.59, 5.28, 29.11], [-16.03, 3.98, 29.13], [-14.13, 2.41, 26.27], [-14.27, 6.08, 26.51]], "largest_force_eV_per_A": 0.039}, "notes_on_the_results": {"warnings": ["The comparison with measurements had no search of the whole zone, and took every spin–orbit shift from r²SCAN, so it doesn't test how the edges of TlBr are found here."]}, "run_times": ["structure search with the learned potential PET-MAD and D3 (234 atoms): 697 s on 16 vCPUs (AMD EPYC).", "r²SCAN+rVV10 potentials and edges of a bulk crystal in our DFT code, 2 runs (2 to 5 atoms): 5 to 6 s each on 16 vCPUs (AMD EPYC, Intel Xeon).", "HSE06 band edges of a bulk crystal in our DFT code, 2 runs (2 to 5 atoms): 5 to 7 s each on 16 vCPUs (AMD EPYC).", "r²SCAN+rVV10 relaxation of a slab in our DFT code (234 atoms): 1,336 s on 60 vCPUs (Intel Xeon).", "r²SCAN+rVV10 single point of a slab in our DFT code (234 atoms): 423 s on 60 vCPUs (Intel Xeon).", "r²SCAN+rVV10 relaxation of a slab in our DFT code, 2 runs (84 to 150 atoms): 84 to 110 s each on 16 vCPUs (AMD EPYC).", "r²SCAN+rVV10 single point of a slab in our DFT code, 2 runs (84 to 150 atoms): 55 to 129 s each on 16 vCPUs (AMD EPYC, Intel Xeon).", "HSE06 band edges of La₂O₃, at listed points and over the zone, in our DFT code (5 atoms): 16 s on 16 vCPUs (Intel Xeon).", "HSE06 band edges of TlBr, at listed points and over the zone, in our DFT code (2 atoms): 7 s on 16 vCPUs (AMD EPYC).", "HSE06 band edges of TlBr over the zone, without and with spin–orbit coupling, each started from r²SCAN, in our DFT code (2 atoms): 58 s on 16 vCPUs (Intel Xeon)."]}